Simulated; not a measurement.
{"material": "R-3m GeSb₂Te₄(0001) on P-3m1 CaCd₂P₂(0001)", "family": "junctions of semiconductors and insulators", "design": {"substrate": "CaCd2P2", "film": "GeSb2Te4", "fit": 1}, "method": "One abrupt interface between two stoichiometric slabs in vacuum, at 0 K, with the film strained to the substrate. Indices are on the axes of each space group's standard setting. Each crystal was relaxed beforehand in r²SCAN+rVV10 in VASP. The learned potential PET-MAD ranked its faces and endings, and with D3 chose the arrangement, and but for magnetic metals and some other magnets set the film's thinning and inner displacements and each slab's far face, which DFT holds as they are. r²SCAN+rVV10 in our DFT code (PAW, 480 eV, dipole correction) relaxed up to 6 Å on each side of the interface, and the same atoms of each slab alone, for up to three pairs of endings. The values are those of the pair with the highest work of separation less the cost of its two cuts, which is the potential's less what the bare slabs gain in DFT. Band edges are those of the unstrained bulk crystals in HSE06, plus any spin–orbit shift, lined up by the atoms' potentials in each slab's middle, and followed to the interface along any field there. The spin–orbit shifts of GeSb₂Te₄ are HSE06's own, on that build. They're how far the whole zone's edges move, against the mean potential, when the coupling is turned on. The spin–orbit shifts of CaCd₂P₂ are from r²SCAN in VASP.", "check_against_measurements": {"summary": "The valence offsets were compared with published measurements on 103 pairs, whatever face was measured, and the conduction offsets on 40, many of them derived from measured gaps. They were 0.91 and 0.93 eV off (root mean square). Half of the valence offsets were within 0.38 eV, but 19 missed by over 1 eV, and the worst by 3.9 eV. Sorted afterwards, those with a face that is said to be made neutral by a partly filled plane, or with a warning of a field, did no better than predicting no change, and those with a gap of over 6 eV were about 1.2 eV off. The work and the dipole are unchecked. About a fifth of the library was added after this comparison: most of its magnets, ordered alloys and semimetals, every crystal of over 24 atoms, and those with Pr, Nd or a noble gas.", "properties": {"valence offset": {"bar": "missed, with a mean error in a change of 0.92 eV, against a bar of 0.35 and 1.76 for predicting no change", "least_change_taken_as_resolved": "0.95 eV"}, "conduction offset": {"bar": "missed, with a mean error in a change of 0.70 eV, against a bar of 0.35 and 1.42 for predicting no change", "least_change_taken_as_resolved": "0.95 eV"}}}, "known_limit": "Our DFT code often warns that a k-mesh, which is shifted off Γ, lacks the crystal's symmetry. For 107 bulk crystals with that warning, the HSE06 gaps were within 0.1 eV of VASP's. Its effect on the slabs is untested.", "warnings": ["GeSb₂Te₄ is a small ordered cell, which stands for a crystal whose mixed atoms are usually disordered. Its gap and band edges may differ from a random one's by a few tenths of an eV.", "Nothing tests how far the two crystals would react in time, or whether this interface could be grown. Other faces, endings or oxygen contents can give very different values."], "caution": "Some of these results are doubtful; see the notes after them.", "substrate": {"formula": "CaCd2P2", "space_group": "P-3m1", "lattice_lengths_A": [4.277, 4.277, 7.011], "face": "(0001)", "cells_in_the_ending": 1, "outer_planes_before_relaxing": "Cd, P at 0.9 Å, Ca at 2.5 Å", "on_the_relaxed_bare_face": "each element's outermost atom lies at a depth of 0.0 Å for Cd, 0.6 Å for P and 2.3 Å for Ca", "hse06_gap_eV": 1.62, "r2scan_rvv10_gap_without_spin_orbit_coupling_eV": 1.33, "spin_orbit_coupling_included": true, "bare_ionisation_energy_eV": 4.38, "bare_electron_affinity_eV": 2.76}, "film": {"formula": "GeSb2Te4", "space_group": "R-3m", "lattice_lengths_A": [4.26, 4.26, 41.25], "face": "(0001)", "cells_in_the_ending": 1, "outer_planes_before_relaxing": "Te, Sb at 1.7 Å", "on_the_relaxed_bare_face": "each element's outermost atom lies at a depth of 0.0 Å for Te, 1.7 Å for Sb and 5.4 Å for Ge", "note": "The lattice lengths are the unstrained crystal's, and the bare levels the strained film's.", "hse06_gap_eV": 0.12, "r2scan_rvv10_gap_without_spin_orbit_coupling_eV": 0.31, "spin_orbit_coupling_included": true, "bare_ionisation_energy_eV": 4.62, "bare_electron_affinity_eV": 4.5}, "fit": "1 cell of GeSb₂Te₄(0001) on 1 of CaCd₂P₂(0001), with [11-20] along [11-20], in 15.8 Å² and 34 atoms; the film is strained by +0.4% and +0.4% in the plane and −0.4% along its normal", "values": {"valence_offset_eV": -0.16, "conduction_offset_eV": -1.66, "work_of_separation_J_per_m2": 0.47, "shortest_distance_across_A": 3.02, "interface_dipole_eV": 0.07, "alignment": "a broken gap (type III), with the lower conduction edge in GeSb₂Te₄ and the higher valence edge in CaCd₂P₂"}, "standard_errors": {"valence_offset_eV": 0.2, "conduction_offset_eV": 0.2, "interface_dipole_eV": 0.2}, "definitions": {"valence_offset_eV": "The film's valence edge less the substrate's.", "conduction_offset_eV": "The film's conduction edge less the substrate's.", "work_of_separation_J_per_m2": "The energy to part the interface into two relaxed slabs, with the film still strained.", "shortest_distance_across_A": "The shortest distance between an atom of the substrate and one of the film.", "interface_dipole_eV": "How far joining raises the film's levels against the substrate's, from where a common vacuum level puts them.", "standard_errors": "Rough allowances for tied endings, a field in a slab, charge in r²SCAN's bands or a semimetal's gap on the k-mesh. They aren't statistical, and leave out the method's own error."}, "search": ["the learned potential PET-MAD, with D3's dispersion, relaxed 32 placings, and has a work of separation of 0.63 J/m² for this one", "CaCd₂P₂ ends, before relaxing and in one cell of its face, in Cd, P at 0.9 Å, Ca at 2.5 Å", "GeSb₂Te₄ ends, before relaxing and in one cell of its face, in Te, Sb at 1.7 Å"], "other_endings": [], "bonding": "shortest distance across 3.02 Å (Te–Cd, the film's atom first); contacts within 1.17 times their covalent radii and 0.7 Å of both atoms' shortest: Te–Cd 6.3 per nm² at 3.02 Å", "structure": {"cell_A": [[4.277, 0.0, 0.0], [-2.139, 3.704, 0.0], [0.0, 0.0, 67.2]], "symbols": "Cd P Ca P Cd Cd P Ca P Cd Cd P Ca P Cd Cd P Ca P Cd Te Sb Te Ge Te Sb Te Te Sb Te Ge Te Sb Te", "substrate_atoms": 20, "positions_from_the_learned_potential_A": [[2.14, 1.24, 7.08], [-0.0, 2.47, 7.62], [0.0, 0.0, 9.4], [2.14, 1.24, 11.06], [-0.0, 2.47, 11.9], [2.14, 1.23, 13.83], [-0.0, 2.47, 14.69], [0.0, 0.0, 16.37], [2.14, 1.23, 18.05], [-0.0, 2.47, 18.91], [2.14, 1.23, 20.84], [-0.0, 2.47, 21.7], [0.0, 0.0, 23.38], [2.14, 1.23, 25.06], [-0.0, 2.47, 25.92], [2.14, 1.23, 27.85], [-0.0, 2.47, 28.66], [-0.0, 0.0, 30.39], [2.13, 1.24, 32.05], [-0.01, 2.47, 32.77], [-2.11, 3.69, 60.12], [0.03, 2.46, 58.43], [2.16, 1.22, 56.43], [-2.12, 3.69, 54.78], [0.02, 2.45, 53.09], [2.16, 1.22, 51.09], [-2.12, 3.69, 49.4], [0.02, 2.45, 46.45], [2.16, 1.22, 44.76], [-2.12, 3.69, 42.76], [0.02, 2.45, 41.08], [2.16, 1.22, 39.4], [-2.11, 3.69, 37.42], [0.02, 2.46, 35.73]], "relaxed_positions_A": [[2.14, 1.24, 7.08], [-0.0, 2.47, 7.62], [0.0, 0.0, 9.4], [2.14, 1.24, 11.06], [0.0, 2.47, 11.9], [2.14, 1.23, 13.83], [0.0, 2.47, 14.69], [0.0, 0.0, 16.37], [2.14, 1.23, 18.05], [0.0, 2.47, 18.91], [2.14, 1.23, 20.84], [0.0, 2.47, 21.7], [0.0, 0.0, 23.38], [2.14, 1.23, 25.06], [0.0, 2.47, 25.92], [2.14, 1.23, 27.85], [0.0, 2.47, 28.69], [0.0, -0.0, 30.37], [2.14, 1.24, 32.09], [0.0, 2.47, 32.76], [-2.13, 3.7, 60.17], [0.01, 2.47, 58.48], [2.15, 1.23, 56.48], [-2.13, 3.7, 54.83], [0.01, 2.46, 53.15], [2.15, 1.23, 51.15], [-2.13, 3.7, 49.45], [0.01, 2.46, 46.51], [2.15, 1.23, 44.81], [-2.13, 3.7, 42.81], [0.01, 2.46, 41.13], [2.16, 1.22, 39.46], [-2.14, 3.7, 37.48], [0.03, 2.45, 35.78]], "largest_force_eV_per_A": 0.014}, "notes_on_the_results": {"warnings": ["Spin–orbit coupling may close or invert GeSb₂Te₄'s gap, so its edges may be out by a few tenths of an eV.", "In r²SCAN's narrower gaps the two crystals' bands overlap, so charge that passes between them may make the offsets too small.", "The comparison with measurements had no search of the whole zone, and took every spin–orbit shift from r²SCAN, so it doesn't test how the edges of GeSb₂Te₄ are found here."]}, "run_times": ["structure search with the learned potential PET-MAD and D3 (34 atoms): 81 s on 16 vCPUs (AMD EPYC).", "r²SCAN+rVV10 potentials and edges of a bulk crystal in our DFT code, 2 runs (5 to 7 atoms): 6 to 18 s each on 16 vCPUs (AMD EPYC, Intel Xeon).", "HSE06 band edges of a bulk crystal in our DFT code, 2 runs (5 to 7 atoms): 10 to 31 s each on 16 vCPUs (AMD EPYC).", "r²SCAN+rVV10 relaxation of a slab in our DFT code, 3 runs (14 to 34 atoms): 21 to 105 s each on 16 vCPUs (Intel Xeon).", "r²SCAN+rVV10 single point of a slab in our DFT code, 3 runs (14 to 34 atoms): 15 to 78 s each on 16 vCPUs (Intel Xeon).", "HSE06 band edges of CaCd₂P₂, at listed points and over the zone, in our DFT code (5 atoms): 14 s on 16 vCPUs (AMD EPYC).", "HSE06 band edges of GeSb₂Te₄, at listed points and over the zone, in our DFT code (7 atoms): 35 s on 16 vCPUs (Intel Xeon).", "HSE06 band edges of GeSb₂Te₄ over the zone, without and with spin–orbit coupling, each started from r²SCAN, in our DFT code (7 atoms): 131 s on 16 vCPUs (Intel Xeon)."]}